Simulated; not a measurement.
{"formula": "Ra(OH)2·H2O", "space_group": "Pmc2_1", "property": "orbital make-up of the electronic states", "method": {"name": "r²SCAN+rVV10, with Löwdin's projections of the states", "program": "our DFT code", "known_error": "In our tests on 61 crystals, our DFT code and VASP agreed within 0.05 eV on a centre and 1 point on a share nine times in ten, but another choice of orbitals often changes a share by 10 to 60% of itself, and typically moves a centre by 0.1 eV, or by 0.3 for an early metal's d and 0.7 for a metal's p."}, "notes": ["Our DFT code projects the states on free atoms' orbitals, made orthogonal by Löwdin's method, and our own script averages over energy, so counts and shares are approximate.", "A shell's centre is the mean energy of the middle 80% of its filled states, over all its element's atoms, and its marks are the means around their 10% and 90% points. Its count includes its share of the bonds, so a formally empty shell has one too.", "What a shell has below the lowest energy that is counted, as in the 2s bands of N, O and F, is left out, so its count can be short.", "Energies are from the valence-band top, and states are counted down to −12 eV. A shell may have gaps between its marks, so its centre is a mean and needn't be a level. Weight in a distant band can pull a mark far out, and the centre too.", "The shares of the highest filled and the lowest empty state are means over any states that are degenerate with them. Those within 0.3 eV can differ, since a flatter band nearby can outweigh that state.", "The empty d shell of Ra is projected on for the shares, and not for the counts.", "The d shell of Ra is wide enough to take in part of the neighbours' states, so its weight in the filled states can be too high.", "The values leave out spin–orbit coupling.", "The remaining notes are on the crystal's structure and ground state.", "Nearly all the compounds of Ra from which the hull is built are copies of like elements' compounds, so a missing competing phase is likelier than usual.", "The gap in r²SCAN+rVV10 is typically 20 to 30% too narrow, by our tests.", "With spin–orbit coupling a gap in r²SCAN+rVV10 is usually too narrow, so it needn't be nearer the real one than the gap without."], "caution": "Some of these results are doubtful; see the notes after them.", "structure": {"cell": {"a": 4.039, "b": 6.372, "c": 6.823}, "sites": [["Ra", "2a", 0, 0.16, 0], ["O", "2a", 0, 0.2941, 0.405], ["O", "2b", 0.5, 0.0574, 0.7177], ["O", "2b", 0.5, 0.4867, 0.0441], ["H", "2b", 0.5, 0.1834, 0.6383], ["H", "2b", 0.5, 0.4925, 0.1857], ["H", "4c", 0.1966, 0.3695, 0.4612]], "relaxed_in": "r²SCAN+rVV10", "starting_structure": "a guess, made by putting other elements into another crystal's structure, with its cell estimated from like compounds, by learned potentials and a fit to DFT's volumes"}, "values": {"filled_shells": {"O 2p": {"electrons_per_atom": 5.2, "centre_eV": -2.38, "lower_mark_eV": -6.4, "upper_mark_eV": -0.5}, "H 1s": {"electrons_per_atom": 0.3, "centre_eV": -5.78, "lower_mark_eV": -7.5, "upper_mark_eV": -3.9}}, "shares_within_0.3_eV_of_the_valence_band_top_percent": {"O 2p": 90, "Ra 6d": 3, "the rest": 8}, "shares_within_0.3_eV_of_the_conduction_band_bottom_percent": {"H 1s": 16, "Ra 6d": 7, "O 2p": 6, "the rest": 72}, "shares_of_the_highest_filled_state_percent": {"O 2p": 90, "the rest": 10}, "shares_of_the_lowest_empty_state_percent": {"H 1s": 15, "Ra 6d": 5, "O 2p": 4, "the rest": 76}}, "ground_state": {"method": "r²SCAN+rVV10", "program": "our DFT code", "energy_above_hull_meV_per_atom": 0, "magnetic_order": "none"}, "notes_on_the_results": {"notes": ["The rest of the states lies in shells that aren't named, such as most elements' outer s, or in no orbital, as between the atoms. At the conduction-band bottom it is so large that the named shells are a poor description. Most metals' empty p shells aren't projected on, so their neighbours' counts and shares take in part of that weight."]}, "run_times": {"this_property": ["Our DFT code, r²SCAN+rVV10 single point with density of states, 2 runs (16 atoms, 96 k-points, 1,008-point k-mesh for the density of states): 53 to 64 s each on 16 vCPUs (Intel Xeon).", "Of these, the runs added for the analysis of the shells (methods run: r²SCAN+rVV10) used 14 vCPU-minutes.", "Of these, the runs added for the analysis of the band edges (methods run: r²SCAN+rVV10) used 17 vCPU-minutes.", "A calculation may also rest on runs that weren't added for it."]}}